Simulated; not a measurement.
{"formula": "YIr3Si2", "space_group": "Imma", "property": "orbital make-up of the electronic states", "method": {"name": "r²SCAN, with Löwdin's projections of the states", "program": "our DFT code", "known_error": "In our tests on 61 crystals, our DFT code and VASP agreed within 0.05 eV on a centre and 1 point on a share nine times in ten, but another choice of orbitals often changes a share by 10 to 60% of itself, and typically moves a centre by 0.1 eV, or by 0.3 for an early metal's d and 0.7 for a metal's p."}, "notes": ["Our DFT code projects the states on free atoms' orbitals, made orthogonal by Löwdin's method, and our own script averages over energy, so counts and shares are approximate.", "A shell's centre is the mean energy of the middle 80% of its filled states, over all its element's atoms, and its marks are the means around their 10% and 90% points. Its count includes its share of the bonds, so a formally empty shell has one too.", "Energies are from the Fermi level, and states are counted down to −12 eV, or −17 for Y 4d and Si 3p. A shell may have gaps between its marks, so its centre is a mean and needn't be a level. Weight in a distant band can pull a mark far out, and the centre too.", "Densities of states are of both spins, and are converged to about 5%, except beside narrow peaks and in dips. Those at the Fermi level are averaged over about 0.1 eV, so beside a steep edge they take in its tail.", "The rest of the states lies in shells that aren't named, such as most elements' outer s, or in no orbital, as between the atoms. Most metals' empty p shells aren't projected on, so their neighbours' counts and shares take in part of that weight.", "The d shell of Y is wide enough to take in part of the neighbours' states, so its weight in the filled states and at the Fermi level can be too high.", "These states are calculated without spin–orbit coupling, which would split Ir 5d."], "values": {"filled_shells": {"Y 4d": {"electrons_per_atom": 2.0, "centre_eV": -3.06, "lower_mark_eV": -7.5, "upper_mark_eV": -0.7}, "Ir 5d": {"electrons_per_atom": 8.1, "centre_eV": -3.43, "lower_mark_eV": -6.4, "upper_mark_eV": -1.2}, "Si 3p": {"electrons_per_atom": 2.8, "centre_eV": -5.01, "lower_mark_eV": -8.1, "upper_mark_eV": -1.5}}, "states_at_the_fermi_level_per_eV_per_atom": 0.23, "mean_states_per_eV_per_atom_in_ranges_from_the_fermi_level": {"−1.5 to 0 eV": 0.57, "−0.3 to 0 eV": 0.25, "0 to 0.3 eV": 0.2, "0 to 1.5 eV": 0.28}, "shares_at_the_fermi_level_percent": {"Ir 5d": 47, "Si 3p": 17, "Y 4d": 15, "the rest": 21}, "states_at_the_fermi_level_per_eV_per_atom_of_its_element": {"Y 4d": 0.21, "Ir 5d": 0.22, "Si 3p": 0.12}}, "structure": {"cell": {"a": 7.168, "b": 9.634, "c": 5.549}, "sites": [["Y", "4e", 0, 0.25, 0.713], ["Ir", "4c", 0.25, 0.25, 0.25], ["Ir", "8f", 0.2824, 0, 0], ["Si", "8h", 0, 0.0788, 0.1975]], "relaxed_in": "r²SCAN", "starting_structure": "a guess, made by putting other elements into another crystal's structure, and relaxing or resizing it with learned potentials"}, "ground_state": {"method": "r²SCAN", "program": "our DFT code", "energy_above_hull_meV_per_atom": 31, "magnetic_order": "none"}, "notes_on_the_results": {"notes": ["Within 1.5 eV of the Fermi level the density of states, per eV and atom and averaged over about 0.1 eV, is highest (1.00) at the lower end of that range. Within 1.5 eV of the Fermi level it is lowest (0.13) at +0.65 eV."]}, "run_times": {"this_property": ["Our DFT code, r²SCAN single point with density of states (12 atoms, 8×8×8 k-mesh, 15×15×15 k-mesh for the density of states): 46 s on 16 vCPUs (AMD EPYC)."]}}